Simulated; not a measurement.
{"formula": "Y6CoS4", "space_group": "Cmcm", "property": "Bader charges", "method": {"name": "r²SCAN, with Bader's analysis of the density", "program": "our DFT code", "known_error": "In our tests on over 100 crystals, our DFT code's and VASP's mean charges of an element differed by 0.01 e in the median, and by about 0.3 e at most, in perchlorates, where our DFT code's match a calculation with all the electrons."}, "notes": ["Sites are numbered by element in the order of the structure's list, and are given only where an element's atoms differ by 0.05 e or more.", "A Bader charge is not an oxidation state: in a salt it's usually smaller, and in an alloy it also counts how the atoms share the space.", "Our own script averages the atoms' charges, and gives any maximum of the density on a bond between two like atoms of a non-metal or metalloid to those atoms.", "Electrons between the atoms, as in an electride, count as an atom's unless the density has a maximum there.", "The remaining notes are on the crystal's structure and ground state.", "r²SCAN can give a metal moments that are too large, or that the real one lacks, and can choose the wrong order."], "caution": "The crystal's structure or ground state is in some doubt; see the notes after the results.", "structure": {"cell": {"a": 3.84, "b": 12.886, "c": 20.125}, "sites": [["Y", "4a", 0, 0, 0], ["Y", "4c", 0, 0.1719, 0.25], ["Y", "8f", 0, 0.2723, 0.5898], ["Y", "8f", 0, 0.4433, 0.1668], ["Co", "4c", 0, 0.8333, 0.25], ["S", "8f", 0, 0.0859, 0.1232], ["S", "8f", 0, 0.3598, 0.0384]], "relaxed_in": "r²SCAN", "starting_structure": "a guess, made by putting other elements into another crystal's structure, and relaxing or resizing it with learned potentials"}, "values": {"mean_charges_e": {"Y": 1.54, "Co": -2.57, "S": -1.67}, "charges_of_unlike_sites_e": {"Y1": 1.77, "Y2": 1.33, "Y3": 1.68, "Y4": 1.4}, "mean_basin_volumes_Å3": {"Y": 17.6, "Co": 36.6, "S": 26.7}}, "ground_state": {"method": "r²SCAN", "program": "our DFT code", "energy_above_hull_meV_per_atom": 0, "magnetic_order": "ferromagnetic", "kind_of_order_is_decided_in_this_method": false}, "notes_on_the_results": {"notes": ["The remaining notes are on the crystal's structure and ground state.", "The magnetic order is undecided, since the lowest states are too close to rank with confidence."]}, "run_times": {"this_property": ["Our DFT code, r²SCAN single point with Bader charges (22 atoms, 216 k-points, spin-polarised): 2.0 min on 16 vCPUs (AMD EPYC)."]}}